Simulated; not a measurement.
{"what": "One Ar atom of 15 eV hits Mo(110), with half a layer of O in threefold hollows (2×1), along the normal, as an ion from a plasma would", "aimed_at": "a point 0.1 Å from the highest atom, which is O", "series": "Other records change one of the energy, the projectile, the angle, the aim and the surface.", "method": "Born–Oppenheimer dynamics on r²SCAN forces from plane-wave PAW DFT in VASP, at a cutoff of 400 eV, with the PAW files Mo_sv_GW, O_GW_new and Ar_GW, the Γ point, Gaussian smearing of 0.2 eV and no dipole correction. Our script moved the atoms by velocity Verlet, with a varying time step. The slab was relaxed in r²SCAN, to forces of 0.03 eV/Å, and starts at rest, with no thermal or zero-point motion. The Ar arrives as a neutral atom with 15 eV far from the surface, and stands for an ion that has been neutralised on its way in. The atoms at the slab's back are on weak springs, with friction and a mass of at least 16 daltons, so that they take up the shock as a deep solid would. Atoms over 5.4 Å to the side of the first contact have a weaker friction, which takes up what would have spread sideways, unless the projectile has touched them or they're off their sites. Spin-polarised states are tried as atoms come loose, but only for H and for those with two or more unpaired electrons when free, and not always for fast ones, which can be taken out from 1 Å beyond a bond's length. If a trial's state is lower, and the atom or group that gains the moment is loose, that gets the difference back as motion, having been pulled back by too high a state. Otherwise the difference is lost. Whatever comes clear of the slab is taken out of the cell, and its energy is corrected for the rest of its way by calculating it and the slab apart. The run ends 60 fs after the last atom had 1 eV or was on its way out, or at a limit of time or steps. It goes on for up to 510 fs after the hardest collision while a halogen, or a projectile heavier than He, is driven in and most of the energy is potential, since it may then rebound. If a bond has changed, an atom other than H is over 2 Å from its place, or the slab has gained or lost an atom, it's then relaxed with its back held, which is a sudden quench.", "surface": "The slab was cut from the bulk crystal, with 4 atomic layers. The lowest 2 are held at the bulk's places. The pattern of O is borrowed from W(110). For this impact it was repeated sideways, to 1.62 times the area and thickened by 2.2 Å of its crystal. The cell is Mo₁₃₀O₁₃, over 182 Å², and 10.0 Å thick. Here only 26 atoms count as its back, and the rest are free.", "known_errors": "This is one trajectory, and no yield or mean. The first collision changes smoothly with the aim and the energy, but what leaves and what damage stays can change wholly with a shift of a few tenths of an Å, as a real surface's vibrations would bring. The surface is undamaged, where one under a plasma is soon disordered. The electrons stay in their ground state, so an ion's neutralisation energy and any heating of the electrons are left out. The usual cells' sizes and frictions were tested with the learned potential NEP89 and a ZBL repulsion, on 780 impacts of Ar at 25 to 75 eV on 13 surfaces, against cells of about 800 to 1,500 atoms, which for the amorphous ones were wider but no deeper. The projectile's fate was the same in 97%, and the energy that it kept differed by a mean 0.4% of the impact's. Where either cell lost an atom off its top, both lost as many in about 70%. The counts of broken bonds differed by 28% of their mean. This sort of impact hasn't been checked against measurements.", "depths": "Depths count down from the host's top, which is the highest atom of its own elements in the slab at rest, outside any loose molecule, and are negative above that. Bonds are judged by distance.", "first_atoms_near_the_line_of_flight_in_r²SCAN": [{"atom": "O", "depth_Å": -1.12, "off_the_line_by_Å": 0.1, "bonded_to": "3 Mo", "its_shortest_bond_Å": 2.03, "Bader_charge_e": -1.08}, {"atom": "Mo", "depth_Å": 0.0, "off_the_line_by_Å": 1.65, "bonded_to": "10 Mo and 2 O", "its_shortest_bond_Å": 2.04, "Bader_charge_e": 0.61}, {"atom": "Mo", "depth_Å": 0.0, "off_the_line_by_Å": 1.66, "bonded_to": "10 Mo and 2 O", "its_shortest_bond_Å": 2.04, "Bader_charge_e": 0.61}, {"atom": "Mo", "depth_Å": 0.08, "off_the_line_by_Å": 1.74, "bonded_to": "10 Mo and 1 O", "its_shortest_bond_Å": 2.03, "Bader_charge_e": 0.36}], "outcome_in_r²SCAN": "The Ar is reflected, and keeps 1.80 eV (12.0% of its energy). Nothing else leaves within 314 fs. No bond is left broken or new.", "the_trajectory_in_r²SCAN": {"fs": 314, "steps": 124, "the_projectile's_greatest_depth_Å": -1.86, "its_closest_approaches_Å": {"Mo": 2.67, "O": 1.71}, "what_came_clear": [{"what": "Ar", "through": "the top", "clear_after_fs": 164, "kinetic_energy_far_away_eV": 1.8, "degrees_from_the_normal": 7, "turned_by_degrees": 173, "cost_of_the_rest_of_its_way_when_taken_out_eV": 0.02}], "greatest_kinetic_energy_of_one_of_the_slab's_atoms_eV": {"Mo": {"in_the_trajectory": 3.32, "from_a_head-on_collision_of_two_free_atoms": 12.45}, "O": {"in_the_trajectory": 6.19, "from_a_head-on_collision_of_two_free_atoms": 12.25}}, "where_the_energy_is_at_the_end_eV": {"the_motion_of_all_that_left": 1.8, "the_motion_of_all_that_stayed": 3.6, "potential_energy": 6.94, "taken_up_by_friction": 2.76, "lost_by_the_total's_error": -0.1}, "some_steps": {"columns": ["fs", "the projectile's depth, Å", "its kinetic energy, eV", "its nearest atom, Å", "the slab's kinetic energy, eV", "the potential energy, eV"], "rows": [[1.3, -4.46, 15.02, "O 3.34", 0.0, -0.02], [8.9, -3.81, 14.87, "O 2.69", 0.0, 0.11], [16.7, -3.16, 13.37, "O 2.08", 0.08, 1.52], [25.7, -2.53, 6.3, "O 1.71", 2.42, 6.28], [27.9, -2.42, 4.37, "O 1.73", 3.67, 6.95], [55.3, -1.91, 0.16, "O 2.67", 9.49, 5.31], [94.7, -2.42, 1.72, "O 2.95", 4.51, 8.78], [115.7, -3.04, 1.83, "O 3.40", 4.27, 8.79], [136.7, -3.66, 1.84, "O 3.84", 3.64, 9.28], [157.7, -4.28, 1.82, "O 4.24", 5.85, 6.92], [200.3, null, null, null, 6.45, 5.74], [284.2, null, null, null, 4.45, 6.58]]}}, "the_hardest_collision": {"about": "The step with the greatest force on the projectile, before anything had left. Its potential energy counts from the slab at rest and the projectile far away, and is a single point in each method on r²SCAN's structures. ", "fs": 27.9, "depth_Å": -2.42, "nearest_atom": "O", "distance_Å": 1.73, "r²SCAN_force_eV_per_Å": 17.0, "the_projectile's_kinetic_energy_eV": 4.37, "potential_energy_eV": {"r²SCAN": 6.95, "r²SCAN+rVV10": 6.77, "PBEsol": 6.42, "RPBE": 7.45}, "the_methods'_spread": "1.03 eV, which is 7% of the impact's energy", "potential_energy_in_tests_eV": {"r²SCAN with a cutoff of 600 eV": 6.93}}, "starting_structure": {"about": "36 atoms at and beneath the first contact, relaxed in r²SCAN. All places are in Cartesian Å, with x and y from the aim, and z from the host's top. The line of flight crosses x = y = 0 at z = 1.11.", "cell": [[-9.076, 10.268, 0.0], [-6.353, -12.835, 0.0], [0.0, 0.0, 24.0]], "atoms": ["O -0.10 -0.04 1.12", "O 0.81 -2.60 1.12", "O -1.00 2.53 1.12", "O 4.44 2.53 1.12", "O -4.64 -2.60 1.12", "O 5.35 -0.03 1.12", "Mo 0.44 1.59 0.00", "Mo 1.35 -0.98 0.00", "Mo -0.47 4.16 0.00", "Mo 2.25 -3.55 0.00", "Mo -4.10 -0.98 0.00", "Mo -3.19 -3.55 0.00", "Mo -5.01 1.59 0.00", "Mo -1.51 -0.87 -0.08", "Mo -2.42 1.69 -0.08", "Mo 3.03 1.69 -0.08", "Mo -0.60 -3.44 -0.08", "Mo 3.94 -0.87 -0.08", "Mo 2.12 4.26 -0.08", "Mo -3.32 4.26 -0.08", "Mo -0.50 0.35 -2.22", "Mo 0.40 -2.22 -2.22", "Mo -1.41 2.91 -2.22", "Mo 4.94 0.35 -2.22", "Mo 1.31 -4.79 -2.22", "Mo 4.03 2.91 -2.22", "Mo 2.20 0.36 -2.27", "Mo 1.30 2.92 -2.27", "Mo -2.33 -2.21 -2.27", "Mo -3.24 0.36 -2.27", "Mo 3.11 -2.21 -2.27", "Mo -1.43 -4.78 -2.27", "Mo -1.40 -0.95 -4.49", "Mo -2.31 1.61 -4.49", "Mo 1.31 -0.93 -4.49", "Mo 0.41 1.63 -4.49"]}, "run_times": ["r²SCAN relaxation in VASP (143 atoms): 10,318 s on 32 vCPUs (AMD EPYC).", "single points of a free atom or molecule in VASP, in several spin states (r²SCAN), 2 runs (1 atoms): 32 to 34 s each on 16 vCPUs (AMD EPYC, Intel Xeon).", "a leg of a r²SCAN trajectory in VASP, 3 runs (144 atoms): 10,638 to 12,544 s each on 32 vCPUs (AMD EPYC, Intel Xeon).", "single points in VASP (r²SCAN, r²SCAN+rVV10, PBEsol, RPBE), 2 runs (143 to 144 atoms): 1,731 to 2,837 s each on 32 vCPUs (AMD EPYC, Intel Xeon).", "single points of a free atom or molecule in VASP, in several spin states (r²SCAN, r²SCAN+rVV10, PBEsol, RPBE) (1 atoms): 54 s on 16 vCPUs (AMD EPYC).", "r²SCAN relaxation in VASP, after an impact (143 atoms): 4,715 s on 32 vCPUs (Intel Xeon).", "r²SCAN single point in VASP, with Bader's charges by critic2 (143 atoms): 1,373 s on 32 vCPUs (Intel Xeon).", "single point in VASP (r²SCAN), 2 runs (143 to 144 atoms): 2,270 to 2,382 s each on 32 vCPUs (AMD EPYC, Intel Xeon)."]}